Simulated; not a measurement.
{"formula": "CsK2TaPo4", "space_group": "I-42m", "property": "band gap", "method": {"name": "HSE06, without phonons or spin–orbit coupling, but for the values that name the coupling", "program": "dft", "known_error": "We have no test against measurement on compounds of Po or At, and in our tests on 56 of Tl, Pb or Bi, HSE06 without spin–orbit coupling missed the measured gap by 0.5 eV on average, and was usually too wide."}, "notes": ["The change that spin–orbit coupling makes to the gap is from HSE06 made self-consistent with it.", "In our tests on 16 gaps under 4 eV, HSE06 with the coupling was 0.2 eV narrower than measured on average, and it can be 1 eV narrower in an ionic crystal.", "Coordinates of k are in the reciprocal axes of the conventional cell.", "The remaining notes are on the crystal's structure and ground state.", "One compound that might be among its lowest competing phases, Ta₂₁Po₁₃ (structure by analogy, space group P6mm, with 136 atoms in its primitive cell), went uncalculated, so the energy above the hull may be too low.", "Nearly all the compounds of Po from which the hull is built are copies of like elements' compounds, so a missing competing phase is likelier than usual.", "The ground state's two gaps alone don't show whether spin–orbit coupling has inverted the bands."], "structure": {"cell": {"a": 8.61, "c": 9.277}, "sites": [["Cs", "2a", 0, 0, 0], ["K", "4c", 0, 0.5, 0], ["Ta", "2b", 0, 0, 0.5], ["Po", "8i", 0.1818, 0.1818, 0.3312]], "relaxed_in": "r²SCAN+rVV10", "starting_structure": "a guess, made by putting other elements into another crystal's structure, with its cell estimated from like compounds, by learned potentials and a fit to DFT's volumes"}, "values": {"band_gap_eV": 1.56, "gap_type": "direct", "valence_top_at": "zone-boundary point k = (0, 0, 1)", "conduction_bottom_at": "zone-boundary point k = (0, 0, 1)", "least_direct_gap_eV": 1.56, "band_gap_with_spin_orbit_eV": 1.12, "least_direct_gap_with_spin_orbit_eV": 1.12}, "ground_state": {"method": "r²SCAN+rVV10", "program": "dft", "energy_above_hull_meV_per_atom": 22, "band_gap_eV": 1.18, "band_gap_with_spin_orbit_eV": 0.79, "magnetic_order": "none"}, "run_times": {"this_property": ["HSE06 single point with band energies, 2 runs (8 atoms, bands at 2 k-points): 47 s (75 k-points) and 52 s (3×3×3 k-mesh) on 16 vCPUs.", "HSE06+SOC single point with band energies (8 atoms, 3×3×3 k-mesh, bands at 2 k-points): 5.0 min on 32 vCPUs (Intel Xeon).", "Together these used 3.1 vCPU-hours."]}}